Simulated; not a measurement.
{"formula": "KY2NbO6", "space_group": "C2/m", "property": "effective masses", "method": {"name": "r²SCAN without spin–orbit coupling or phonons, as the bare bands' conductivity masses, averaged over each edge's carriers at 300 K", "program": "The DFT code and BoltzTraP2 26.3.1"}, "notes": ["A carrier's mass is the harmonic mean over directions.", "The distance to the next band is the least at one k-point, among the states within 0.1 eV of the edge.", "Values are capped at 50 mₑ. A heavier mass is only rough, and the interpolation's noise can make it far too light.", "Coordinates of k are in the reciprocal axes of the conventional cell.", "The remaining notes are on the crystal's structure and ground state.", "In a wide-gap oxide of Ti, V, Nb, Ta, Mo or W, the gap in r²SCAN is typically 0 to 15% below the measured edge of absorption, by our tests."], "caution": "Some of these results are doubtful; see the notes after them.", "values": {"electron_mass_mₑ": 5.3, "electron_masses_by_direction_mₑ": {"along b": 2.1, "at 4° from the normal to the ab plane": 15, "at 4° from a": 34}, "electron_density_of_states_mass_mₑ": 8.2, "effective_density_of_conduction_states_at_300_K_per_cm3": 5.9e+20, "conduction_bottom_at": "zone-boundary point k = (0, 0, 0.5)", "distance_to_the_next_conduction_band_eV": 0.0, "hole_mass_mₑ": 2.5, "hole_masses_by_direction_mₑ": {"along b": 1.2, "at 4° from a": 2.6, "at 4° from the normal to the ab plane": "over 50"}, "hole_density_of_states_mass_mₑ": 3.4, "effective_density_of_valence_states_at_300_K_per_cm3": 1.6e+20, "valence_top_at": "Γ", "distance_to_the_next_valence_band_eV": 0.09}, "structure": {"cell": {"a": 12.255, "b": 5.558, "c": 8.496, "beta": 105.64}, "sites": [["K", "4i", 0.1156, 0, 0.4766], ["Y", "4i", 0.1273, 0, 0.9319], ["Y", "4i", 0.4135, 0, 0.8012], ["Nb", "4i", 0.3404, 0, 0.2972], ["O", "4g", 0, 0.2494, 0], ["O", "4i", 0.3296, 0, 0.5092], ["O", "8j", 0.0475, 0.2633, 0.7129], ["O", "8j", 0.2318, 0.2385, 0.1647]], "relaxed_in": "r²SCAN", "starting_structure": "a guess, made by putting other elements into another crystal's structure, and relaxing or resizing it with learned potentials"}, "ground_state": {"method": "r²SCAN", "program": "dft", "energy_above_hull_meV_per_atom": 13, "magnetic_order": "none"}, "notes_on_the_results": {"notes": ["Holes, whose edge lies at Γ: 1.24 mₑ along b, 2.64 at 4° from a and 52 at 4° from the normal to the ab plane, with a harmonic mean of 2.49. Their density-of-states mass, with all bands and valleys, is 3.38 mₑ. At the edge's own wavevector, the next band lies 0.27 eV lower. Among the states within 0.1 eV of the edge, that vertical distance falls to about 0.09 eV.", "HSE06 puts the conduction bottom near k = (0.34, 0, −0.5), so the electrons' masses may differ from these."], "on_the_method": {"known_error": "We have no test on bands as narrow as its electrons', whose masses depend strongly on the functional, and whose real carriers often hop as small polarons, while in our tests the holes' masses of nine semiconductors were 13% off HSE06's."}}, "run_times": {"this_property": ["r²SCAN single point with band energies, 5 runs (20 atoms, 36 k-points): from 9 s (bands at 57 k-points) to 26 s (bands at 283 k-points) on 16 vCPUs (Intel Xeon), summing to 1.7 min.", "r²SCAN single point with band energies (20 atoms, 36 k-points, bands at 1 k-point): 12 s on 4 vCPUs (Intel Xeon).", "BoltzTraP2, band interpolation and Boltzmann transport (20 atoms, 9 bands, 504 irreducible k-points): 8 s on 4 vCPUs (AMD EPYC).", "Together these used 29 vCPU-minutes."]}}